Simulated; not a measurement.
{"series": "Selective deposition: Mo(MeCp)(CO)₂(NO) [dicarbonyl(methylcyclopentadienyl)(nitrosyl)molybdenum] on a layer of each inhibitor on amorphous Si₃N₄ with 4.3 NH₂ and 4.3 NH per nm²", "what_changes": "the inhibitor", "about": "These values are gathered from the members' own records, and the series may have further members that aren't given here. A pair of members is compared in the methods that have both. The methods disagree on it if two put it in opposite orders, each by more than any stated margin, and it's otherwise too close to tell if one is within that margin. Signs are counted likewise. A percentage is null where the mean size is within the margin. Agreement between methods doesn't show that they're right.", "quantities": [{"quantity": "the whole precursor's adsorption energy on the full layer, in eV", "methods_and_checks": ["Plane-wave PAW DFT on slabs in the DFT code. Learned potentials proposed the structures, r²SCAN+rVV10 converged them, and any other method is a single point on those. Energies have no zero-point terms. Each member has the fastest of its searched reactions, by transition-state theory at 250 °C and 10 Pa, so the sort can change along the series. A product can fall back until its by-product leaves, or until a further step uses it up, which is assumed to take a second. An H atom that splits off an arriving molecule on a metal is assumed not to return. The layer is one packing in a small periodic cell, on an ideal slab, and a missing molecule repeats in every cell. A real layer has a range of gaps, and boundaries and dirt, and can spread aside to make room. A co-reactant can also change it, as by hydrolysing a silane's remaining ligands. So these numbers don't say whether a real film grows. No barrier in a layer has been checked against a measurement. Forty cases on layers were searched again, from another seed and with twice the effort. In r²SCAN+rVV10, 76 bound states moved by 0.06 eV on average (5% of the binding), and three were lower by 0.2 to 0.9 eV. 126 reactions' tops moved by 0.15 eV (13% of their mean distance from the gas's level): 12 were lower by 0.2 to 1.3 eV, and 14 higher by 0.2 to 1.0. So the fastest rate at 250 °C moved over a hundredfold on 17 of 75 faces. Both searches share their potentials and their rules for sites, and can miss the same path. These are calculated steps on ideal slabs, and no forecast of whether or where a film grows, even where the methods agree. A rule that we built on such steps called 22 of 50 published cases of selective deposition rightly (44%), where always saying “no selectivity” gets 25."], "members": [{"member": "AcOH [acetic acid]", "r²SCAN+rVV10": -0.88, "rev-vdW-DF2": -0.75, "optB88-vdW": -1.07, "HSE06-D3(BJ)": -0.88, "ωB97M-V": -1.01}, {"member": "Hacac [acetylacetone (enol)]", "r²SCAN+rVV10": -0.64, "rev-vdW-DF2": -0.56, "optB88-vdW": -0.82, "HSE06-D3(BJ)": -0.65}], "agreement": {"margin": 0.1, "all methods": {"on_each_member's_sign": {"agree": 2, "disagree": 0}, "on_each_pair's_order": {"agree": 1, "disagree": 0}}, "rev-vdW-DF2 against r²SCAN+rVV10": {"on_each_member's_sign": {"agree": 2, "disagree": 0}, "on_each_pair's_order": {"agree": 1, "disagree": 0}, "mean_difference": 0.105, "mean_absolute_difference_as_percent_of_the_mean_size": 13.8, "mean_absolute_difference_in_changes_between_members_as_percent_of_their_mean_size": 20.8}, "optB88-vdW against r²SCAN+rVV10": {"on_each_member's_sign": {"agree": 2, "disagree": 0}, "on_each_pair's_order": {"agree": 1, "disagree": 0}, "mean_difference": -0.185, "mean_absolute_difference_as_percent_of_the_mean_size": 24.3, "mean_absolute_difference_in_changes_between_members_as_percent_of_their_mean_size": 4.2}, "HSE06-D3(BJ) against r²SCAN+rVV10": {"on_each_member's_sign": {"agree": 2, "disagree": 0}, "on_each_pair's_order": {"agree": 1, "disagree": 0}, "mean_difference": -0.005, "mean_absolute_difference_as_percent_of_the_mean_size": 0.7, "mean_absolute_difference_in_changes_between_members_as_percent_of_their_mean_size": 4.2}}}, {"quantity": "the energy of the fastest reaction's top on the full layer, from the reactants, in eV", "methods_and_checks": ["Plane-wave PAW DFT on slabs in the DFT code. Learned potentials proposed the structures, r²SCAN+rVV10 converged them, and any other method is a single point on those. Energies have no zero-point terms. Each member has the fastest of its searched reactions, by transition-state theory at 250 °C and 10 Pa, so the sort can change along the series. A product can fall back until its by-product leaves, or until a further step uses it up, which is assumed to take a second. An H atom that splits off an arriving molecule on a metal is assumed not to return. The layer is one packing in a small periodic cell, on an ideal slab, and a missing molecule repeats in every cell. A real layer has a range of gaps, and boundaries and dirt, and can spread aside to make room. A co-reactant can also change it, as by hydrolysing a silane's remaining ligands. So these numbers don't say whether a real film grows. No barrier in a layer has been checked against a measurement. Forty cases on layers were searched again, from another seed and with twice the effort. In r²SCAN+rVV10, 76 bound states moved by 0.06 eV on average (5% of the binding), and three were lower by 0.2 to 0.9 eV. 126 reactions' tops moved by 0.15 eV (13% of their mean distance from the gas's level): 12 were lower by 0.2 to 1.3 eV, and 14 higher by 0.2 to 1.0. So the fastest rate at 250 °C moved over a hundredfold on 17 of 75 faces. Both searches share their potentials and their rules for sites, and can miss the same path. These are calculated steps on ideal slabs, and no forecast of whether or where a film grows, even where the methods agree. A rule that we built on such steps called 22 of 50 published cases of selective deposition rightly (44%), where always saying “no selectivity” gets 25."], "members": [{"member": "AcOH [acetic acid]", "note": "[C₂H₃O₂]* + Mo(MeCp)(CO)₂(NO) → [C₂H₃O₂]Mo(MeCp)(CO)(NO)* + CO, where the inhibitor's group is in square brackets.", "r²SCAN+rVV10": 1.1, "rev-vdW-DF2": 1.16, "optB88-vdW": 0.86, "HSE06-D3(BJ)": 1.17, "ωB97M-V": 1.01}, {"member": "Hacac [acetylacetone (enol)]", "note": "[C₅H₇O₂]* + Mo(MeCp)(CO)₂(NO) → [C₅H₇O₂]Mo(MeCp)(CO)(NO)* + CO, where the inhibitor's group is in square brackets. Its top is a constrained structure, and no saddle.", "r²SCAN+rVV10": 1.04, "rev-vdW-DF2": 1.07, "optB88-vdW": 0.81, "HSE06-D3(BJ)": 1.17}], "agreement": {"margin": 0.1, "all methods": {"on_each_member's_sign": {"agree": 2, "disagree": 0}, "on_each_pair's_order": {"agree": 0, "disagree": 0, "too_close_to_tell": 1}}, "rev-vdW-DF2 against r²SCAN+rVV10": {"on_each_member's_sign": {"agree": 2, "disagree": 0}, "on_each_pair's_order": {"agree": 0, "disagree": 0, "too_close_to_tell": 1}, "mean_difference": 0.045, "mean_absolute_difference_as_percent_of_the_mean_size": 4.2, "mean_absolute_difference_in_changes_between_members_as_percent_of_their_mean_size": null}, "optB88-vdW against r²SCAN+rVV10": {"on_each_member's_sign": {"agree": 2, "disagree": 0}, "on_each_pair's_order": {"agree": 0, "disagree": 0, "too_close_to_tell": 1}, "mean_difference": -0.235, "mean_absolute_difference_as_percent_of_the_mean_size": 22.0, "mean_absolute_difference_in_changes_between_members_as_percent_of_their_mean_size": null}, "HSE06-D3(BJ) against r²SCAN+rVV10": {"on_each_member's_sign": {"agree": 2, "disagree": 0}, "on_each_pair's_order": {"agree": 0, "disagree": 0, "too_close_to_tell": 1}, "mean_difference": 0.1, "mean_absolute_difference_as_percent_of_the_mean_size": 9.3, "mean_absolute_difference_in_changes_between_members_as_percent_of_their_mean_size": null}}}, {"quantity": "the whole precursor's adsorption energy on the layer with one molecule missing, in eV", "methods_and_checks": ["Plane-wave PAW DFT on slabs in the DFT code. Learned potentials proposed the structures, r²SCAN+rVV10 converged them, and any other method is a single point on those. Energies have no zero-point terms. Each member has the fastest of its searched reactions, by transition-state theory at 250 °C and 10 Pa, so the sort can change along the series. A product can fall back until its by-product leaves, or until a further step uses it up, which is assumed to take a second. An H atom that splits off an arriving molecule on a metal is assumed not to return. The layer is one packing in a small periodic cell, on an ideal slab, and a missing molecule repeats in every cell. A real layer has a range of gaps, and boundaries and dirt, and can spread aside to make room. A co-reactant can also change it, as by hydrolysing a silane's remaining ligands. So these numbers don't say whether a real film grows. No barrier in a layer has been checked against a measurement. Forty cases on layers were searched again, from another seed and with twice the effort. In r²SCAN+rVV10, 76 bound states moved by 0.06 eV on average (5% of the binding), and three were lower by 0.2 to 0.9 eV. 126 reactions' tops moved by 0.15 eV (13% of their mean distance from the gas's level): 12 were lower by 0.2 to 1.3 eV, and 14 higher by 0.2 to 1.0. So the fastest rate at 250 °C moved over a hundredfold on 17 of 75 faces. Both searches share their potentials and their rules for sites, and can miss the same path. These are calculated steps on ideal slabs, and no forecast of whether or where a film grows, even where the methods agree. A rule that we built on such steps called 22 of 50 published cases of selective deposition rightly (44%), where always saying “no selectivity” gets 25."], "members": [{"member": "AcOH [acetic acid]", "r²SCAN+rVV10": -0.86, "rev-vdW-DF2": -0.72, "optB88-vdW": -0.99, "HSE06-D3(BJ)": -0.9, "ωB97M-V": -0.97}, {"member": "Hacac [acetylacetone (enol)]", "r²SCAN+rVV10": -0.82, "rev-vdW-DF2": -0.73, "optB88-vdW": -1.03, "HSE06-D3(BJ)": -0.84, "ωB97M-V": -0.94}], "agreement": {"margin": 0.1, "all methods": {"on_each_member's_sign": {"agree": 2, "disagree": 0}, "on_each_pair's_order": {"agree": 0, "disagree": 0, "too_close_to_tell": 1}}, "rev-vdW-DF2 against r²SCAN+rVV10": {"on_each_member's_sign": {"agree": 2, "disagree": 0}, "on_each_pair's_order": {"agree": 0, "disagree": 0, "too_close_to_tell": 1}, "mean_difference": 0.115, "mean_absolute_difference_as_percent_of_the_mean_size": 13.7, "mean_absolute_difference_in_changes_between_members_as_percent_of_their_mean_size": null}, "optB88-vdW against r²SCAN+rVV10": {"on_each_member's_sign": {"agree": 2, "disagree": 0}, "on_each_pair's_order": {"agree": 0, "disagree": 0, "too_close_to_tell": 1}, "mean_difference": -0.17, "mean_absolute_difference_as_percent_of_the_mean_size": 20.2, "mean_absolute_difference_in_changes_between_members_as_percent_of_their_mean_size": null}, "HSE06-D3(BJ) against r²SCAN+rVV10": {"on_each_member's_sign": {"agree": 2, "disagree": 0}, "on_each_pair's_order": {"agree": 0, "disagree": 0, "too_close_to_tell": 1}, "mean_difference": -0.03, "mean_absolute_difference_as_percent_of_the_mean_size": 3.6, "mean_absolute_difference_in_changes_between_members_as_percent_of_their_mean_size": null}, "ωB97M-V against r²SCAN+rVV10": {"on_each_member's_sign": {"agree": 2, "disagree": 0}, "on_each_pair's_order": {"agree": 0, "disagree": 0, "too_close_to_tell": 1}, "mean_difference": -0.115, "mean_absolute_difference_as_percent_of_the_mean_size": 13.7, "mean_absolute_difference_in_changes_between_members_as_percent_of_their_mean_size": null}}}, {"quantity": "the energy of the fastest reaction's top on the layer with one molecule missing, from the reactants, in eV", "methods_and_checks": ["Plane-wave PAW DFT on slabs in the DFT code. Learned potentials proposed the structures, r²SCAN+rVV10 converged them, and any other method is a single point on those. Energies have no zero-point terms. Each member has the fastest of its searched reactions, by transition-state theory at 250 °C and 10 Pa, so the sort can change along the series. A product can fall back until its by-product leaves, or until a further step uses it up, which is assumed to take a second. An H atom that splits off an arriving molecule on a metal is assumed not to return. The layer is one packing in a small periodic cell, on an ideal slab, and a missing molecule repeats in every cell. A real layer has a range of gaps, and boundaries and dirt, and can spread aside to make room. A co-reactant can also change it, as by hydrolysing a silane's remaining ligands. So these numbers don't say whether a real film grows. No barrier in a layer has been checked against a measurement. Forty cases on layers were searched again, from another seed and with twice the effort. In r²SCAN+rVV10, 76 bound states moved by 0.06 eV on average (5% of the binding), and three were lower by 0.2 to 0.9 eV. 126 reactions' tops moved by 0.15 eV (13% of their mean distance from the gas's level): 12 were lower by 0.2 to 1.3 eV, and 14 higher by 0.2 to 1.0. So the fastest rate at 250 °C moved over a hundredfold on 17 of 75 faces. Both searches share their potentials and their rules for sites, and can miss the same path. These are calculated steps on ideal slabs, and no forecast of whether or where a film grows, even where the methods agree. A rule that we built on such steps called 22 of 50 published cases of selective deposition rightly (44%), where always saying “no selectivity” gets 25."], "members": [{"member": "AcOH [acetic acid]", "note": "[C₂H₃O₂]* + Mo(MeCp)(CO)₂(NO) → [C₂H₃O₂]Mo(MeCp)(CO)(NO)* + CO, where the inhibitor's group is in square brackets.", "r²SCAN+rVV10": 0.81, "rev-vdW-DF2": 0.93, "optB88-vdW": 0.58, "HSE06-D3(BJ)": 0.9, "ωB97M-V": 0.64}, {"member": "Hacac [acetylacetone (enol)]", "note": "[C₅H₇O₂]* + Mo(MeCp)(CO)₂(NO) → [C₅H₇O₂]Mo(MeCp)(CO)(NO)* + CO, where the inhibitor's group is in square brackets.", "r²SCAN+rVV10": 0.86, "rev-vdW-DF2": 0.95, "optB88-vdW": 0.68, "HSE06-D3(BJ)": 1.11, "ωB97M-V": 1.06}], "agreement": {"margin": 0.1, "all methods": {"on_each_member's_sign": {"agree": 2, "disagree": 0}, "on_each_pair's_order": {"agree": 0, "disagree": 0, "too_close_to_tell": 1}}, "rev-vdW-DF2 against r²SCAN+rVV10": {"on_each_member's_sign": {"agree": 2, "disagree": 0}, "on_each_pair's_order": {"agree": 0, "disagree": 0, "too_close_to_tell": 1}, "mean_difference": 0.105, "mean_absolute_difference_as_percent_of_the_mean_size": 12.6, "mean_absolute_difference_in_changes_between_members_as_percent_of_their_mean_size": null}, "optB88-vdW against r²SCAN+rVV10": {"on_each_member's_sign": {"agree": 2, "disagree": 0}, "on_each_pair's_order": {"agree": 0, "disagree": 0, "too_close_to_tell": 1}, "mean_difference": -0.205, "mean_absolute_difference_as_percent_of_the_mean_size": 24.6, "mean_absolute_difference_in_changes_between_members_as_percent_of_their_mean_size": null}, "HSE06-D3(BJ) against r²SCAN+rVV10": {"on_each_member's_sign": {"agree": 2, "disagree": 0}, "on_each_pair's_order": {"agree": 0, "disagree": 0, "too_close_to_tell": 1}, "mean_difference": 0.17, "mean_absolute_difference_as_percent_of_the_mean_size": 20.4, "mean_absolute_difference_in_changes_between_members_as_percent_of_their_mean_size": null}, "ωB97M-V against r²SCAN+rVV10": {"on_each_member's_sign": {"agree": 2, "disagree": 0}, "on_each_pair's_order": {"agree": 0, "disagree": 0, "too_close_to_tell": 1}, "mean_difference": 0.015, "mean_absolute_difference_as_percent_of_the_mean_size": 22.2, "mean_absolute_difference_in_changes_between_members_as_percent_of_their_mean_size": null}}}]}